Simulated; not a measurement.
{"series": "B in elemental metals, between the sites", "what_changes": "the host", "about": "These values are gathered from the members' own records, and the series may have further members that aren't given here. A pair of members is compared in the methods that have both. The methods disagree on it if two put it in opposite orders, each by more than any stated margin, and it's otherwise too close to tell if one is within that margin. Signs are counted likewise. A percentage is null where the mean size is within the margin. Agreement between methods doesn't show that they're right.", "quantities": [{"quantity": "the static solution energy from the guest's element, in eV", "methods_and_checks": [{"for": ["Al", "Ti", "V", "Cu", "Zr", "Nb", "Mo", "Ru", "Rh", "Hf", "Ta", "β-Ta", "W", "β-W", "Os", "Ir", "Pt", "Au"], "about": "The guest's element is taken as α-rhombohedral B. Calculated in VASP, in an ideal crystal, at r²SCAN's structures, which began from learned potentials' searches. The other methods are single points. A check against measurements of B, C, N or O in metals missed our marks for the heats of solution."}, {"for": ["Fe", "Co", "fcc Co", "Ni"], "about": "The guest's element is taken as α-rhombohedral B. Calculated in VASP, in an ideal crystal, at RPBE's structures, which began from learned potentials' searches. The other methods are single points. A check against measurements of B, C, N or O in metals missed our marks for the heats of solution."}], "members": [{"member": "Al", "note": "Its own record lists a doubt.", "r²SCAN": 1.53, "r²SCAN+rVV10": 1.54, "PBEsol": 1.51, "RPBE": 1.47}, {"member": "Ti", "r²SCAN": -0.41, "r²SCAN+rVV10": -0.39, "PBEsol": -0.19, "RPBE": -0.33}, {"member": "V", "note": "Its own record lists a doubt.", "r²SCAN": 0.03, "r²SCAN+rVV10": 0.05, "PBEsol": 0.2, "RPBE": 0.15}, {"member": "Fe", "RPBE": 0.72, "r²SCAN": 0.71, "PBEsol": 1.05}, {"member": "Co", "RPBE": 0.59, "r²SCAN": 0.91, "PBEsol": 0.63}, {"member": "fcc Co", "RPBE": 0.32, "r²SCAN": 1.32, "PBEsol": 0.19}, {"member": "Ni", "RPBE": 0.13, "r²SCAN": 0.55, "PBEsol": 0.17}, {"member": "Cu", "r²SCAN": 1.69, "r²SCAN+rVV10": 1.76, "PBEsol": 1.71, "RPBE": 1.62}, {"member": "Zr", "r²SCAN": -0.63, "r²SCAN+rVV10": -0.61, "PBEsol": -0.45, "RPBE": -0.58}, {"member": "Nb", "r²SCAN": -0.07, "r²SCAN+rVV10": -0.03, "PBEsol": 0.16, "RPBE": 0.01}, {"member": "Mo", "r²SCAN": 1.71, "r²SCAN+rVV10": 1.76, "PBEsol": 1.67, "RPBE": 1.53}, {"member": "Ru", "r²SCAN": 0.97, "r²SCAN+rVV10": 1.02, "PBEsol": 1.03, "RPBE": 0.82}, {"member": "Rh", "r²SCAN": -0.21, "r²SCAN+rVV10": -0.16, "PBEsol": -0.13, "RPBE": -0.35}, {"member": "Hf", "r²SCAN": -0.66, "r²SCAN+rVV10": -0.63, "PBEsol": -0.41, "RPBE": -0.58}, {"member": "Ta", "r²SCAN": -0.08, "r²SCAN+rVV10": -0.06, "PBEsol": 0.21, "RPBE": -0.02}, {"member": "β-Ta", "r²SCAN": -0.43, "r²SCAN+rVV10": -0.43, "PBEsol": -0.36, "RPBE": -0.37}, {"member": "W", "r²SCAN": 2.23, "r²SCAN+rVV10": 2.28, "PBEsol": 2.18, "RPBE": 2.03}, {"member": "β-W", "r²SCAN": 1.89, "r²SCAN+rVV10": 1.91, "PBEsol": 1.81, "RPBE": 1.74}, {"member": "Os", "r²SCAN": 2.08, "r²SCAN+rVV10": 2.12, "PBEsol": 2.1, "RPBE": 1.92}, {"member": "Ir", "r²SCAN": 0.94, "r²SCAN+rVV10": 1.0, "PBEsol": 1.06, "RPBE": 0.79}, {"member": "Pt", "note": "Its own record lists a doubt.", "r²SCAN": -0.34, "r²SCAN+rVV10": -0.28, "PBEsol": -0.19, "RPBE": -0.43}, {"member": "Au", "r²SCAN": 1.91, "r²SCAN+rVV10": 1.89, "PBEsol": 1.59, "RPBE": 1.77}], "agreement": {"margin": 0.03, "all methods": {"on_each_member's_sign": {"agree": 19, "disagree": 2, "too_close_to_tell": 1}, "on_each_pair's_order": {"agree": 203, "disagree": 10, "too_close_to_tell": 18}}, "PBEsol against r²SCAN": {"on_each_member's_sign": {"agree": 19, "disagree": 2, "too_close_to_tell": 1}, "on_each_pair's_order": {"agree": 206, "disagree": 8, "too_close_to_tell": 17}, "mean_difference": -0.00455, "mean_absolute_difference_as_percent_of_the_mean_size": 21.1, "mean_absolute_difference_in_changes_between_members_as_percent_of_their_mean_size": 26.9}, "RPBE against r²SCAN": {"on_each_member's_sign": {"agree": 19, "disagree": 0, "too_close_to_tell": 3}, "on_each_pair's_order": {"agree": 214, "disagree": 7, "too_close_to_tell": 10}, "mean_difference": -0.122, "mean_absolute_difference_as_percent_of_the_mean_size": 17.7, "mean_absolute_difference_in_changes_between_members_as_percent_of_their_mean_size": 20.1}, "r²SCAN+rVV10 against r²SCAN": {"on_each_member's_sign": {"agree": 16, "disagree": 0, "too_close_to_tell": 2}, "on_each_pair's_order": {"agree": 147, "disagree": 0, "too_close_to_tell": 6}, "mean_difference": 0.0328, "mean_absolute_difference_as_percent_of_the_mean_size": 3.5, "mean_absolute_difference_in_changes_between_members_as_percent_of_their_mean_size": 2.2}}}, {"quantity": "the static migration barrier in the easiest direction, in eV", "methods_and_checks": [{"for": ["Al", "Ti", "V", "Cu", "Zr", "Nb", "Mo", "Ru", "Rh", "Hf", "Ta", "β-Ta", "W", "β-W", "Os", "Ir", "Pt", "Au"], "about": "Calculated in VASP, in an ideal crystal, at r²SCAN's structures, which began from learned potentials' searches. The other methods are single points. A check against measurements of B, C, N or O in metals missed our marks for the diffusivities."}, {"for": ["Fe", "Co", "fcc Co", "Ni"], "about": "Calculated in VASP, in an ideal crystal, at RPBE's structures, which began from learned potentials' searches. The other methods are single points. A check against measurements of B, C, N or O in metals missed our marks for the diffusivities."}], "members": [{"member": "Al", "note": "Its own record lists a doubt.", "r²SCAN": 1.05, "r²SCAN+rVV10": 1.06, "PBEsol": 0.89, "RPBE": 0.83}, {"member": "Ti", "r²SCAN": 1.28, "r²SCAN+rVV10": 1.27, "PBEsol": 1.06, "RPBE": 1.22}, {"member": "V", "note": "Its own record lists a doubt.", "r²SCAN": 0.55, "r²SCAN+rVV10": 0.55, "PBEsol": 0.53, "RPBE": 0.55}, {"member": "Fe", "note": "With vacancies in equilibrium, RPBE has only about 10^-2 of the guests as interstitials at 400 °C.", "RPBE": 0.68, "r²SCAN": 0.72, "PBEsol": 0.62}, {"member": "Co", "RPBE": 0.9, "r²SCAN": 0.85, "PBEsol": 0.99}, {"member": "fcc Co", "RPBE": 1.38, "r²SCAN": 1.3, "PBEsol": 1.57}, {"member": "Ni", "RPBE": 1.38, "r²SCAN": 1.51, "PBEsol": 1.51}, {"member": "Cu", "note": "With vacancies in equilibrium, r²SCAN has only about 10^-2 of the guests as interstitials at 400 °C.", "r²SCAN": 0.95, "r²SCAN+rVV10": 0.98, "PBEsol": 0.97, "RPBE": 0.85}, {"member": "Zr", "r²SCAN": 1.55, "r²SCAN+rVV10": 1.53, "PBEsol": 1.25, "RPBE": 1.47}, {"member": "Nb", "r²SCAN": 0.86, "r²SCAN+rVV10": 0.86, "PBEsol": 0.89, "RPBE": 0.87}, {"member": "Mo", "r²SCAN": 1.28, "r²SCAN+rVV10": 1.29, "PBEsol": 1.24, "RPBE": 1.2}, {"member": "Ru", "r²SCAN": 1.74, "r²SCAN+rVV10": 1.76, "PBEsol": 1.81, "RPBE": 1.67}, {"member": "Rh", "r²SCAN": 2.18, "r²SCAN+rVV10": 2.24, "PBEsol": 2.34, "RPBE": 2.07}, {"member": "Hf", "r²SCAN": 2.16, "r²SCAN+rVV10": 2.15, "PBEsol": 1.91, "RPBE": 2.07}, {"member": "Ta", "r²SCAN": 1.02, "r²SCAN+rVV10": 1.02, "PBEsol": 1.02, "RPBE": 1.0}, {"member": "β-Ta", "r²SCAN": 1.1, "r²SCAN+rVV10": 1.12, "PBEsol": 1.12, "RPBE": 1.01}, {"member": "W", "r²SCAN": 1.72, "r²SCAN+rVV10": 1.73, "PBEsol": 1.64, "RPBE": 1.59}, {"member": "β-W", "r²SCAN": 0.67, "r²SCAN+rVV10": 0.68, "PBEsol": 0.66, "RPBE": 0.63}, {"member": "Os", "r²SCAN": 2.13, "r²SCAN+rVV10": 2.15, "PBEsol": 2.2, "RPBE": 2.04}, {"member": "Ir", "r²SCAN": 2.37, "r²SCAN+rVV10": 2.41, "PBEsol": 2.43, "RPBE": 2.22}, {"member": "Pt", "note": "Its own record lists a doubt.", "r²SCAN": 1.22, "r²SCAN+rVV10": 1.25, "PBEsol": 1.34, "RPBE": 1.16}, {"member": "Au", "r²SCAN": 0.63, "r²SCAN+rVV10": 0.65, "PBEsol": 0.74, "RPBE": 0.63}], "agreement": {"margin": 0.03, "all methods": {"on_each_member's_sign": {"agree": 22, "disagree": 0}, "on_each_pair's_order": {"agree": 204, "disagree": 15, "too_close_to_tell": 12}}, "PBEsol against r²SCAN": {"on_each_member's_sign": {"agree": 22, "disagree": 0}, "on_each_pair's_order": {"agree": 207, "disagree": 12, "too_close_to_tell": 12}, "mean_difference": -0.005, "mean_absolute_difference_as_percent_of_the_mean_size": 7.8, "mean_absolute_difference_in_changes_between_members_as_percent_of_their_mean_size": 24.9}, "RPBE against r²SCAN": {"on_each_member's_sign": {"agree": 22, "disagree": 0}, "on_each_pair's_order": {"agree": 214, "disagree": 3, "too_close_to_tell": 14}, "mean_difference": -0.0645, "mean_absolute_difference_as_percent_of_the_mean_size": 5.9, "mean_absolute_difference_in_changes_between_members_as_percent_of_their_mean_size": 12.2}, "r²SCAN+rVV10 against r²SCAN": {"on_each_member's_sign": {"agree": 18, "disagree": 0}, "on_each_pair's_order": {"agree": 146, "disagree": 0, "too_close_to_tell": 7}, "mean_difference": 0.0133, "mean_absolute_difference_as_percent_of_the_mean_size": 1.3, "mean_absolute_difference_in_changes_between_members_as_percent_of_their_mean_size": 3.3}}}, {"quantity": "log₁₀ of a lone interstitial's diffusivity in m²/s, in the fastest direction at 400 °C, by transition-state theory with the guest's own vibrations", "methods_and_checks": [{"for": ["Al", "Ti", "V", "Cu", "Zr", "Nb", "Mo", "Ru", "Rh", "Hf", "Ta", "β-Ta", "W", "β-W", "Os", "Ir", "Pt", "Au"], "about": "Calculated in VASP, in an ideal crystal, at r²SCAN's structures, which began from learned potentials' searches. The other methods are single points. A check against measurements of B, C, N or O in metals missed our marks for the diffusivities."}, {"for": ["Fe", "Co", "fcc Co", "Ni"], "about": "Calculated in VASP, in an ideal crystal, at RPBE's structures, which began from learned potentials' searches. The other methods are single points. A check against measurements of B, C, N or O in metals missed our marks for the diffusivities."}], "members": [{"member": "Al", "note": "Its own record lists a doubt.", "r²SCAN": -13.4, "r²SCAN+rVV10": -13.5, "PBEsol": -12.2, "RPBE": -11.7}, {"member": "Ti", "r²SCAN": -15.2, "r²SCAN+rVV10": -15.2, "PBEsol": -13.6, "RPBE": -14.8}, {"member": "V", "note": "Its own record lists a doubt.", "r²SCAN": -10.1, "r²SCAN+rVV10": -10.1, "PBEsol": -10.1, "RPBE": -10.5}, {"member": "Fe", "note": "With vacancies in equilibrium, RPBE has only about 10^-2 of the guests as interstitials at 400 °C.", "RPBE": -11.7, "r²SCAN": -12.1, "PBEsol": -11.3}, {"member": "Co", "RPBE": -12.4, "r²SCAN": -12.0, "PBEsol": -13.1}, {"member": "fcc Co", "RPBE": -16.0, "r²SCAN": -15.3, "PBEsol": -17.4}, {"member": "Ni", "RPBE": -15.9, "r²SCAN": -16.9, "PBEsol": -16.9}, {"member": "Cu", "note": "With vacancies in equilibrium, r²SCAN has only about 10^-2 of the guests as interstitials at 400 °C.", "r²SCAN": -12.7, "r²SCAN+rVV10": -13.0, "PBEsol": -12.8, "RPBE": -12.0}, {"member": "Zr", "r²SCAN": -17.1, "r²SCAN+rVV10": -17.0, "PBEsol": -14.9, "RPBE": -16.5}, {"member": "Nb", "r²SCAN": -13.0, "r²SCAN+rVV10": -13.0, "PBEsol": -13.2, "RPBE": -13.0}, {"member": "Mo", "r²SCAN": -16.1, "r²SCAN+rVV10": -16.1, "PBEsol": -15.8, "RPBE": -15.5}, {"member": "Ru", "r²SCAN": -19.2, "r²SCAN+rVV10": -19.4, "PBEsol": -19.7, "RPBE": -18.7}, {"member": "Rh", "r²SCAN": -22.8, "r²SCAN+rVV10": -23.3, "PBEsol": -24.1, "RPBE": -22.0}, {"member": "Hf", "r²SCAN": -21.7, "r²SCAN+rVV10": -21.6, "PBEsol": -19.8, "RPBE": -21.0}, {"member": "Ta", "r²SCAN": -14.1, "r²SCAN+rVV10": -14.1, "PBEsol": -14.1, "RPBE": -14.0}, {"member": "β-Ta", "r²SCAN": -13.8, "r²SCAN+rVV10": -13.9, "PBEsol": -13.8, "RPBE": -13.1}, {"member": "W", "r²SCAN": -19.3, "r²SCAN+rVV10": -19.4, "PBEsol": -18.7, "RPBE": -18.4}, {"member": "β-W", "r²SCAN": -11.6, "r²SCAN+rVV10": -11.6, "PBEsol": -11.5, "RPBE": -11.3}, {"member": "Os", "r²SCAN": -22.1, "r²SCAN+rVV10": -22.3, "PBEsol": -22.6, "RPBE": -21.4}, {"member": "Ir", "r²SCAN": -23.7, "r²SCAN+rVV10": -24.0, "PBEsol": -24.1, "RPBE": -22.6}, {"member": "Pt", "note": "Its own record lists a doubt.", "r²SCAN": -15.2, "r²SCAN+rVV10": -15.5, "PBEsol": -16.2, "RPBE": -14.8}, {"member": "Au", "r²SCAN": -10.8, "r²SCAN+rVV10": -11.0, "PBEsol": -11.7, "RPBE": -10.8}], "agreement": {"margin": 0.3, "all methods": {"on_each_member's_sign": {"agree": 22, "disagree": 0}, "on_each_pair's_order": {"agree": 201, "disagree": 13, "too_close_to_tell": 17}}, "PBEsol against r²SCAN": {"on_each_member's_sign": {"agree": 22, "disagree": 0}, "on_each_pair's_order": {"agree": 205, "disagree": 11, "too_close_to_tell": 15}, "mean_difference": 0.0273, "mean_absolute_difference_as_percent_of_the_mean_size": 4.8, "mean_absolute_difference_in_changes_between_members_as_percent_of_their_mean_size": 25.6}, "RPBE against r²SCAN": {"on_each_member's_sign": {"agree": 22, "disagree": 0}, "on_each_pair's_order": {"agree": 213, "disagree": 4, "too_close_to_tell": 14}, "mean_difference": 0.459, "mean_absolute_difference_as_percent_of_the_mean_size": 3.8, "mean_absolute_difference_in_changes_between_members_as_percent_of_their_mean_size": 13.1}, "r²SCAN+rVV10 against r²SCAN": {"on_each_member's_sign": {"agree": 18, "disagree": 0}, "on_each_pair's_order": {"agree": 149, "disagree": 0, "too_close_to_tell": 4}, "mean_difference": -0.117, "mean_absolute_difference_as_percent_of_the_mean_size": 0.9, "mean_absolute_difference_in_changes_between_members_as_percent_of_their_mean_size": 3.6}}}]}